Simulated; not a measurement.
{"material": "amorphous Al₃₂Si₃₂Ta₂₂Y₁₄ oxide", "family": "silicate, aluminate and oxynitride glasses", "design": {"Al": 32, "Mg": 0, "Sr": 0, "La": 0, "Y": 14, "Sc": 0, "Ta": 22, "Ti": 0, "nitrogen": 0}, "nominal_atomic_percent": {"Al": 11.11, "Si": 11.11, "Ta": 7.64, "Y": 4.86, "O": 65.28}, "method": "One small cell of this glass, which a learned potential quenched from the melt. r²SCAN in the DFT code relaxed the atoms without spin, in a cell whose volume the potential had set, and HSE06 was run on the result. A gap lies between a cell's highest filled and lowest empty levels at Γ, so tail and defect states count. The formation energy is from the elements' crystals and O₂ and N₂ molecules, with no correction. The quench is many orders of magnitude faster than any real melt's, and the glass has no hydrogen or pores, so a deposited film may be denser or lighter. This composition may crystallise or unmix when it is really melted.", "check_against_measurements": "None of these values has been checked against measurements.", "atoms_in_the_cell": {"Al": 8, "O": 51, "Si": 9, "Ta": 6, "Y": 4}, "shows_crystalline_order": false, "formation_energy_ev_per_atom": -3.075, "r2scan_gap_ev": 3.613, "hse06_gap_ev": 4.81, "relaxation": {"converged": true, "steps": 12, "energy_change_ev": -0.231, "largest_force_left_ev_per_angstrom": 0.019}, "structure_from_the_learned_potential": {"cubic_cell_side_angstrom": 10.283, "positions_angstrom": {"Al": [[7.384, 4.625, 7.579], [7.278, 7.913, 3.48], [3.65, 1.804, 1.453], [5.268, 7.021, 6.063], [9.426, 9.85, 1.881], [2.236, 9.522, 0.496], [4.81, 8.159, 9.355], [7.009, 2.192, 5.235]], "O": [[3.986, 3.735, 7.609], [8.814, 5.859, 7.198], [6.581, 3.089, 6.742], [3.591, 2.854, 5.158], [5.056, 8.165, 7.532], [9.394, 4.097, 5.483], [8.572, 1.785, 4.559], [9.717, 1.882, 10.087], [9.887, 4.602, 0.725], [6.102, 0.687, 5.32], [1.959, 7.098, 3.83], [6.793, 6.4, 2.571], [2.191, 2.911, 1.945], [8.806, 3.527, 8.199], [8.754, 8.778, 3.045], [10.14, 1.132, 2.43], [8.01, 10.186, 0.785], [5.33, 0.885, 1.589], [0.459, 9.457, 0.671], [5.888, 9.518, 9.77], [4.415, 2.872, 10.17], [1.448, 5.417, 5.893], [2.623, 7.889, 6.303], [3.363, 1.159, 3.217], [4.161, 5.746, 5.422], [5.788, 4.516, 1.268], [3.531, 0.879, 7.963], [5.857, 8.165, 4.805], [8.088, 0.863, 8.285], [3.002, 8.725, 1.936], [6.274, 5.63, 6.557], [9.829, 3.472, 2.91], [1.71, 6.569, 1.194], [8.147, 6.813, 4.78], [6.211, 8.969, 2.274], [4.091, 6.316, 2.418], [5.271, 6.929, 0.199], [0.937, 9.789, 7.848], [8.22, 8.49, 7.053], [6.279, 3.602, 4.366], [0.107, 7.581, 5.81], [3.076, 8.734, 9.284], [0.862, 5.59, 8.494], [1.681, 3.399, 9.876], [2.926, 0.195, 5.529], [6.354, 4.66, 9.002], [7.127, 2.538, 10.133], [9.395, 7.376, 9.898], [1.076, 1.917, 4.624], [2.67, 0.92, 0.264], [1.388, 2.936, 7.406]], "Si": [[9.957, 2.075, 3.799], [2.675, 1.593, 4.65], [8.848, 7.208, 6.224], [5.909, 3.661, 10.159], [1.572, 6.968, 5.42], [2.704, 7.171, 2.379], [5.494, 6.109, 1.574], [8.409, 2.229, 9.147], [6.374, 10.025, 0.994]], "Ta": [[0.363, 6.092, 10.195], [0.225, 4.382, 6.963], [4.885, 4.095, 5.895], [2.645, 9.535, 7.354], [0.531, 2.895, 1.118], [2.929, 2.597, 8.668]], "Y": [[9.418, 9.461, 9.094], [4.871, 9.92, 3.732], [8.096, 4.775, 3.808], [6.536, 9.904, 7.205]]}}, "structure_relaxed_by_dft": {"cubic_cell_side_angstrom": 10.283, "positions_angstrom": {"Al": [[7.373, 4.615, 7.586], [7.279, 7.916, 3.491], [3.655, 1.821, 1.483], [5.284, 7.05, 6.094], [9.427, 9.813, 1.924], [2.189, 9.513, 0.566], [4.789, 8.178, 9.37], [7.029, 2.241, 5.218]], "O": [[4.002, 3.897, 7.614], [8.822, 5.834, 7.171], [6.578, 3.135, 6.718], [3.598, 2.869, 5.211], [5.035, 8.202, 7.544], [9.387, 4.071, 5.439], [8.567, 1.781, 4.499], [9.768, 1.795, 10.024], [9.926, 4.503, 0.69], [6.124, 0.732, 5.29], [1.951, 7.101, 3.821], [6.782, 6.403, 2.562], [2.252, 3.009, 1.953], [8.815, 3.503, 8.176], [8.764, 8.777, 3.109], [10.199, 1.09, 2.43], [8.013, 10.138, 0.81], [5.315, 0.857, 1.626], [0.415, 9.376, 0.687], [5.869, 9.511, 9.81], [4.445, 2.83, 10.132], [1.414, 5.445, 5.88], [2.565, 7.921, 6.309], [3.378, 1.211, 3.261], [4.194, 5.805, 5.376], [5.784, 4.498, 1.266], [3.388, 0.963, 8.03], [5.902, 8.23, 4.891], [8.073, 0.834, 8.273], [3.001, 8.708, 1.961], [6.236, 5.63, 6.59], [9.875, 3.434, 2.864], [1.737, 6.578, 1.153], [8.109, 6.763, 4.774], [6.213, 8.957, 2.306], [4.095, 6.306, 2.437], [5.227, 6.93, 0.205], [0.906, 9.76, 7.855], [8.217, 8.431, 7.05], [6.302, 3.663, 4.349], [0.075, 7.597, 5.756], [3.052, 8.792, 9.306], [0.867, 5.552, 8.459], [1.725, 3.413, 9.858], [2.928, 0.227, 5.581], [6.361, 4.67, 9.018], [7.167, 2.539, 10.134], [9.423, 7.271, 9.882], [1.078, 1.919, 4.625], [2.5, 0.937, 0.481], [1.405, 2.98, 7.332]], "Si": [[9.974, 2.058, 3.774], [2.68, 1.617, 4.691], [8.845, 7.173, 6.193], [5.931, 3.644, 10.149], [1.548, 6.993, 5.403], [2.703, 7.146, 2.364], [5.482, 6.094, 1.567], [8.444, 2.2, 9.141], [6.376, 9.997, 1.02]], "Ta": [[0.398, 6.005, 10.174], [0.199, 4.391, 6.917], [4.903, 4.156, 5.863], [2.606, 9.552, 7.389], [0.631, 2.802, 1.113], [2.938, 2.725, 8.599]], "Y": [[9.367, 9.426, 9.169], [4.861, 9.943, 3.724], [8.112, 4.778, 3.703], [6.591, 9.865, 7.085]]}}, "run_times": ["a learned potential's quench at 7 K/ps in LAMMPS, 4 melts to a run, 4 runs (397 to 400 atoms): 3,955 to 4,462 s each on 4 vCPUs (AMD EPYC).", "a learned potential's quench of 6 small cells in LAMMPS (78 atoms): 250 s on 4 vCPUs (AMD EPYC).", "r²SCAN relaxation, 6 runs (78 to 83 atoms): 28 to 87 s each on 16 vCPUs (AMD EPYC).", "r²SCAN single point, 6 runs (78 to 83 atoms): 6 to 11 s each on 16 vCPUs (AMD EPYC).", "HSE06 single point, 6 runs (78 to 83 atoms): 14 to 30 s each on 16 vCPUs (AMD EPYC, Intel Xeon)."]}